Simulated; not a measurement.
{"formula": "Fr2NbIBr5", "space_group": "I4mm", "property": "magnetic ground state among collinear orders", "method": {"name": "r²SCAN+rVV10", "program": "dft", "known_error": "On insulators without a U in our tests, it told rightly whether a magnet has a net moment or is an antiferromagnet in 124 of 135, missed measured ordered moments by 0.4 μB on average, and gave an order to 9 of 22 that really have none."}, "notes": ["The moments are spins alone, and a site's is that within a sphere whose radius is about 0.4 of its atom's shortest bond. That holds only a third to three quarters of a 4d or 5d ion's spin.", "The values with spin–orbit coupling rest on a further run, with no atom moved and the spins started along c. All the others leave it out.", "Nearly all the compounds of Fr from which the hull is built are copies of like elements' compounds, so a missing competing phase is likelier than usual.", "Without a U, the gap in r²SCAN+rVV10 of a compound with moments on an open d shell can be several times too narrow."], "caution": "Some of these results are doubtful; see the notes after them.", "structure": {"cell": {"a": 7.767, "c": 10.962}, "sites": [["Fr", "4b", 0, 0.5, 0], ["Nb", "2a", 0, 0, 0.249], ["I", "2a", 0, 0, 0.5064], ["Br", "2a", 0, 0, 0.0114], ["Br", "8c", 0.2348, 0.2348, 0.2507]], "relaxed_in": "r²SCAN+rVV10", "starting_structure": "a guess, made by putting other elements into another crystal's structure, with its cell estimated from like compounds, by learned potentials and a fit to DFT's volumes"}, "values": {"magnetic_order": "ferromagnetic", "kind_of_order_is_decided_in_this_method": false, "net_moment_μB_per_formula_unit": 1.0, "magnetisation_T": 0.035, "site_moments_μB": {"Nb": 0.7}, "with_spin_orbit": {"sizes_of_spin_moments_μB": {"Nb": 0.7}, "net_spin_moment_μB_per_formula_unit": 1.0}, "without_it_on_the_same_k_points": {"sizes_of_spin_moments_μB": {"Nb": 0.7}, "net_spin_moment_μB_per_formula_unit": 1.0}, "list_of_orders_from_another_structure_or_filling": [{"order": "spins opposed in 3/5 of the Nb–Nb pairs at 7.76 Å", "energy_meV_per_magnetic_atom": -77}, {"order": "spins opposed in 2/5 of the Nb–Nb pairs at 7.76 Å", "energy_meV_per_magnetic_atom": -76}, {"order": "spins opposed in 4/5 of the Nb–Nb pairs at 7.76 Å", "energy_meV_per_magnetic_atom": -75}, {"order": "parallel spins", "energy_meV_per_magnetic_atom": 0}]}, "ground_state": {"method": "r²SCAN+rVV10", "program": "dft", "energy_above_hull_meV_per_atom": 5}, "notes_on_the_results": {"notes": ["By their coarse meshes of k-points, the list's energies can be several meV off.", "The runs in the list of orders had another structure, spin state or filling of the orbitals than the ground state, so their energies don't measure the coupling of its spins.", "The magnetic order is undecided, since the lowest states are too close to rank with confidence. One of them has opposed spins and no net moment, and the values are for another.", "This is the lowest state found from ten collinear starts. The list's distances and energies, per Nb, are from rougher runs with fewer k-points, on one structure close to the final one. With the two compared states relaxed and with the full k-points, the best other state lies 0.8 meV per Nb higher.", "Parallel spins gain 77 meV per Nb on leaving the crystal's symmetry, under which the electrons share a degenerate level's orbitals equally. That comes from filling some of those orbitals rather than others, together with the distortion, and mostly from the filling if the atoms hardly move.", "A distortion to a lower symmetry shifts atoms by up to 0.01 Å, which is averaged out in the structure that is given."]}}